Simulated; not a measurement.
{"film": "amorphous In–Zn oxide (In:Zn = 1:5)", "defect": "one Cl in place of an O", "series": "Cl atoms in place of O in amorphous In–Zn oxide (In:Zn = 1:5), from site to site", "method": "Plane-wave PAW DFT in our DFT code, at the one k-point (¼, ¼, ¼) and at the film's own fixed lattice. r²SCAN found the structures, with the middle of a smooth cutoff at 330 eV in the searches and then at 540 eV. HSE06, DD-PBE0 and HISS are single points at those structures, at 510 eV. DD-PBE0 has 1/ε∞ = 0.253 of exact exchange, by the film's calculated ε∞, and HISS is a double range-separated hybrid. An even number of electrons was relaxed without spin, and then tested for a lower magnetic state in r²SCAN, but not in the hybrids. \"HSE06, relaxed\" is no single point, but has each structure converged again in HSE06. At each charge DFT relaxed starting structures about the site. Where a first round of those gave a form of the wanted sort, with an even number of electrons, a learned potential proposed more. The lowest form of that sort was taken, which needn't be the lowest in the cell. Where hops were searched, it then settled, step by step, into any lower minimum that it reaches with its charge kept, either over less than 0.2 eV or, if that minimum is no hop away, by a way no higher than its lowest hop. The film wasn't annealed about it. At +1 it's the ion Cl⁻ at the chosen O's site, or within 2.5 Å of it. At −1, r²SCAN searched for a form that traps two further electrons on metals, of which one lies within 4.2 Å of that site or of the ion. Where there is none, or the level (+1/−1) lies over the conduction edge, it's a shallow donor as far as this search shows, and any such trap is at most metastable. Its starts had the ion at or beside its site, so that form and level are for an ion that has had no time to diffuse away. Parting into a neutral vacancy and a distant ion is often lower, and is estimated apart, where both were calculated. That adds the vacancy's formation energy to that of the added ion that is its cell's lowest in r²SCAN, with no interaction or barrier. Charge 0 wasn't searched, since all three traps of one electron that we tested gave it to the band in a larger cell. A hop moves the defect by over 1.5 Å, or changes which anions are bonded to each other. It keeps its charge all the way, and in r²SCAN has a barrier back of at least 0.15 eV. Ways on which the charge leaves for a band weren't aimed at, and don't count. A move of under 2.5 Å counts only if the ion both loses a metal and gains one. Changing places with an O was hardly searched. A hop may only cross the void that it's in, and leaving that can take several times as much, so the lowest doesn't show how mobile it is. Its hops were aimed at places between the film's atoms. Most leave its own site vacant, though an O may move in. Those by way of a second vacancy, which may be far lower, weren't searched. A hop's barrier is r²SCAN's highest saddle over the start, with no zero-point energy or correction for images. Where it has several, those within 0.1 eV of that one were tested too, and some lower ones, as where its prefactor is large. Its rate adds the waiting time over any of them that lengthens the wait by a quarter or more in some method. An untested one may still be the slowest. A rate is along that one way, and counts no time in any minimum but the start. A hop's end may fall further. A single hop may be undone, so these aren't the activation energies of diffusion. Climbing-image nudged elastic bands (NEBs) ran towards the likeliest neighbouring minima. A saddle was sought at each hump, and any that converged was relaxed down both sides, until saddles, or NEBs with no hump, joined the two ends, or a few rounds had run. The lowest hops found are given, with each sort of end in turn. Rates are from harmonic transition-state theory with quantum modes and no thermal expansion, times Skodje and Truhlar's tunnelling factor for a parabolic barrier. A prefactor is one saddle's rate divided by exp(−barrier/kT), so it includes the zero-point energy, which the barrier leaves out. Every method's rate has r²SCAN's prefactor, in which any other mode within 15 cm⁻¹ of zero counts as 15. The modes are the whole cell's, at the lower cutoff. Structures and charges are r²SCAN's. A way that was still unjoined after a few rounds of NEBs was dropped, unless those put it under every joined hop, in which case more were run. In, Ga and Zn count as bonded to O, F or N within 2.65, 2.35 and 2.5 Å, and to Cl within 0.35 more. Two anions are bonded within 2.1 Å, or 2.3 with Cl. A metal's count of O leaves out an added O₂. Its bond to O is broken or made if it passes that length by 0.15 Å on both sides.", "film's_making": "The film is modelled by 6 cubic, periodic and stoichiometric cells of 150 atoms, with no surface and no hydrogen of their own. A learned potential cooled each from a melt, at 30 K/ps from 1,900 to 700 K, at no pressure. Most compositions were cooled more slowly, but those like this one then tend to crystallise. 2 more of this film's cells were dropped for beginning to crystallise. r²SCAN relaxed the cells to zero pressure, though a cube keeps a shear stress of about 1 GPa, and aged them: it put a vacancy (neutral, and +2) or a proton at each O, or a hydride beside each metal atom, relaxed, undid that and relaxed again, and kept any form that was over 0.04 eV lower with no O–O or metal–metal bond. A wider search can still find lower ones. A sputtered or ALD film isn't made so, and its structure may differ.", "known_errors": "At 14 sites of seven such defects in two compositions, r²SCAN's search was repeated with about twice the starts and paths. Two, of F and Cl in an O's place, found lower starts and hadn't ended. Of the others' 14 lowest barriers, eight stayed within 0.05 eV, and six fell, by 3 to 23%, so a lower hop is often missed. Converged again in cells four times as large, in r²SCAN at the lower cutoff, 13 barriers moved by 0.06 eV (root mean square; 4% of their mean), and one of them by about 20%. Another, which moves 26 atoms, didn't converge there. At the same structures, 94 r²SCAN barriers, none of them O₂'s, differed in VASP by 0.05 eV (root mean square; 4% of their mean), and the oxide ion's by 9%. Against the RPA at the same structures, 131 barriers of F, Cl, N₂ and the oxide ion differed by 8% in r²SCAN, 4% in HSE06, 5% in DD-PBE0 and 14% in HISS (root mean squares, over their mean of 1.3 eV). These defects' prefactors weren't tested, and nor was the harmonic approximation.", "lab_check": "We know of no measured barrier or rate that is surely this defect's, so these values are unchecked.", "cell": {"atoms": "In12 Zn60 O78", "side_Å": 12.18, "film's_density_g/cm³": 5.92}, "site": "cell 5, site 147 (In2Zn2), an O that was chosen at random, apart from its cell's others, though its defect then led to a lower form of the cell", "charges": [{"charge": "+1", "start": {"it_is": "a chloride ion", "its_anions": [{"atom": "Cl", "its_metals_(and_how_many_O_each_has)": "Zn at 2.46 Å (4 O), Zn at 2.56 Å (4 O), In at 2.63 Å (5 O), In at 2.63 Å (4 O)", "Bader_charge_e": -0.66}]}, "search": "18 relaxations at neighbouring places, 13 NEBs and 7 saddles, some of which may be the same", "hops": [{"hop": "Cl moves to another place", "its_move_Å": 4.86, "its_metals": {"kept": "none", "lost": "In2Zn2", "gained": "Zn5"}, "from_its_site_at_the_start_and_the_end_Å": [0.3, 4.8], "an_O_ends_within_1_Å_of_where_it_was": false, "saddles_on_the_way": 2, "film's_change": {"furthest_move": "Cl by 4.86 Å", "move_over_0.5_Å": "1 Cl, 3 O and 2 Zn", "bonds_broken": "3 Zn–O", "bonds_made": "1 In–O and 1 Zn–O"}, "saddle": {"its_unstable_mode_moves_most": "Cl", "its_anions": [{"atom": "Cl", "its_metals_(and_how_many_O_each_has)": "Zn at 2.30 Å (4 O), In at 2.65 Å (5 O), Zn at 2.72 Å (4 O), Zn at 2.74 Å (4 O)", "Bader_charge_e": -0.69}], "atoms_within_3.5_Å_of_the_moving_Cl_xyz": "Cl 0.00 0.00 0.00; Zn -0.12 0.07 -2.30; In 1.32 1.02 2.07; Zn -0.48 2.63 -0.53; Zn 0.18 -1.82 2.04; O 1.96 -1.04 1.78; O -1.41 -1.46 -2.09; O 0.01 2.60 1.39; O 0.22 1.97 -2.22; Zn -2.08 -0.24 2.18; Zn -2.34 -1.90 -0.45; O -0.34 -0.09 3.04; O -1.35 -2.56 1.18; In 2.37 -2.10 0.04; O -3.28 -0.05 0.38; O 1.50 -0.98 -2.82", "imaginary_wavenumber_cm⁻¹": 47}, "end": {"it_is": "a chloride ion", "its_anions": [{"atom": "Cl", "its_metals_(and_how_many_O_each_has)": "Zn at 2.38 Å (3 O), Zn at 2.50 Å (4 O), Zn at 2.51 Å (4 O), Zn at 2.69 Å (4 O), Zn at 2.79 Å (4 O)", "Bader_charge_e": -0.67}]}, "end_over_the_start_eV": {"r²SCAN": 0.22, "HSE06": 0.2, "DD-PBE0": 0.2, "HISS": 0.08, "HSE06, relaxed": 0.21}, "barrier_eV": {"r²SCAN": 1.85, "HSE06": 1.86, "DD-PBE0": 1.86, "HISS": 1.88, "HSE06, relaxed": 1.87}, "barrier's_range_across_methods": {"eV": 0.03, "percent_of_their_mean": 2}, "zero-point_change_eV": 0.02, "other_saddles_that_slow_it": [{"over_r²SCAN's_highest_eV": {"r²SCAN": 0.0, "HSE06": 0.01, "DD-PBE0": 0.01, "HISS": 0.0}, "imaginary_wavenumber_cm⁻¹": 50, "zero-point_change_eV": 0.03, "prefactor_THz": {"100 °C": 0.59, "250 °C": 0.71, "400 °C": 0.77}}], "rates": {"100 °C": {"prefactor_THz": 1.9, "log10_of_the_rate_per_second": {"r²SCAN": -13.3, "HSE06": -13.6, "DD-PBE0": -13.7, "HISS": -13.8, "HSE06, relaxed": -13.7}, "range_in_decades": 0.4}, "250 °C": {"prefactor_THz": 2.3, "log10_of_the_rate_per_second": {"r²SCAN": -6.1, "HSE06": -6.3, "DD-PBE0": -6.3, "HISS": -6.4, "HSE06, relaxed": -6.3}, "range_in_decades": 0.3}, "400 °C": {"prefactor_THz": 2.4, "log10_of_the_rate_per_second": {"r²SCAN": -2.1, "HSE06": -2.2, "DD-PBE0": -2.3, "HISS": -2.3, "HSE06, relaxed": -2.3}, "range_in_decades": 0.2}}, "notes": ["Its rates count the other saddle given too, while the barrier and the prefactor beside them are those of r²SCAN's highest alone. A height over it is from single points at both saddles, as the search left them, with spin tested only at a narrow gap. Relaxed HSE06 takes HSE06's."]}], "barriers_of_the_other_hops_that_were_found,_in_r²SCAN_at_the_lower_cutoff_eV": [2.07, 3.1]}], "note_on_the_runs": "A run of rough relaxations has up to four, with the time of all and the steps of the longest.", "run_times": ["rough r²SCAN relaxations of a search, in our DFT code, 15 runs (150 atoms): 278 to 1,489 s each on 4 vCPUs (AMD EPYC, AMD EPYC 9755, Intel Xeon).", "rough r²SCAN bands, with their saddles and descents, in our DFT code, 33 runs (150 atoms): 146 to 4,312 s each on 4 vCPUs (AMD EPYC, AMD EPYC 9755, Intel Xeon).", "r²SCAN saddle search and single point, in our DFT code (150 atoms): 404 s on 8 vCPUs (Intel Xeon).", "single points in HSE06, DD-PBE0, HISS, with the search for lower states, in our DFT code, 2 runs (150 atoms): 35 to 53 s each on one H100.", "HSE06 saddle search and single point, in our DFT code (150 atoms): 22 s on one H100.", "r²SCAN relaxation and single point, in our DFT code (150 atoms): 172 s on 8 vCPUs (AMD EPYC 9755).", "HSE06 relaxation and single point, in our DFT code (150 atoms): 20 s on one H100.", "the whole cell's rough r²SCAN force constants, by finite differences, in our DFT code, 3 runs (150 atoms): 135 to 139 s each on one H100.", "single points in r²SCAN, HSE06, DD-PBE0, HISS, with the search for lower states, in our DFT code, 2 runs (150 atoms): 42 to 48 s each on one H100."]}